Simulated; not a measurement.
{"formula": "RaLa2CoS5", "space_group": "I4/mcm", "property": "altermagnetism and spin splitting", "method": {"name": "r²SCAN", "program": "dft", "known_error": "Its classing of a given order agreed with a second analysis for all 137 antiferromagnets in our tests, so it is as sure as the calculated order and structure."}, "notes": ["The values leave out spin–orbit coupling.", "The remaining notes are on the crystal's structure and ground state.", "Nearly all the compounds of Ra from which the hull is built are copies of like elements' compounds, so a missing competing phase is likelier than usual.", "r²SCAN can choose the wrong magnetic order, or give one to a crystal that really has none."], "caution": "The crystal's structure or ground state is in some doubt; see the notes after the results.", "structure": {"cell": {"a": 8.029, "c": 13.708}, "sites": [["Ra", "4a", 0, 0, 0.25], ["La", "8h", 0.165, 0.665, 0], ["Co", "4b", 0, 0.5, 0.25], ["S", "4c", 0, 0, 0], ["S", "16l", 0.1449, 0.6449, 0.3639]], "relaxed_in": "r²SCAN", "starting_structure": "a guess, made by putting other elements into another crystal's structure, with its cell estimated from like compounds, by learned potentials and a fit to DFT's volumes"}, "values": {"is_altermagnet": false, "largest_spin_moment_within_a_sphere_μB": 2.28}, "ground_state": {"method": "r²SCAN", "program": "dft", "energy_above_hull_meV_per_atom": 0, "magnetic_order": "antiferromagnetic"}, "notes_on_the_results": {"notes": ["In the calculated order, spins are opposed in all of the Co–Co pairs at 5.68 Å and in all at 6.85 Å. The real crystal's pattern can be another.", "It isn't an altermagnet, since an inversion takes one spin's atoms to the other's, which makes the two spins' bands the same at every k-point. None of the orders that were searched is one.", "The remaining notes are on the crystal's structure and ground state.", "Without a U, the gap in r²SCAN of a compound with moments on an open d shell can be several times too narrow."]}}